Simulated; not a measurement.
{"formula": "FrSrSb", "space_group": "P4/nmm", "property": "effective masses", "method": {"name": "r²SCAN+rVV10 without spin–orbit coupling or phonons, as the bare bands' conductivity masses, averaged over each edge's carriers at 300 K", "program": "The DFT code and BoltzTraP2 26.3.1", "known_error": "In our tests against HSE06 with spin–orbit coupling, r²SCAN's mean masses were 8% off for the electrons of 12 semiconductors and 13% off for the holes of nine, which were mostly too light."}, "notes": ["A carrier's mass is the harmonic mean over directions.", "The distance to the next band is the least at one k-point, among the states within 0.1 eV of the edge.", "Spin–orbit coupling on its heavy atoms can change the masses markedly.", "Spin–orbit coupling splits a degenerate valence top, and can make the holes' density-of-states mass lighter.", "The remaining notes are on the crystal's structure and ground state.", "Nearly all the compounds of Fr from which the hull is built are copies of like elements' compounds, so a missing competing phase is likelier than usual.", "The gap in r²SCAN+rVV10 is typically 20 to 30% too narrow, by our tests."], "values": {"electron_mass_mₑ": 0.21, "electron_masses_by_direction_mₑ": {"in the ab plane": 0.2, "along c": 0.23}, "electron_density_of_states_mass_mₑ": 0.2, "effective_density_of_conduction_states_at_300_K_per_cm3": 2.3e+18, "conduction_bottom_at": "Γ", "distance_to_the_next_conduction_band_eV": 0.38, "hole_mass_mₑ": 1.2, "hole_masses_by_direction_mₑ": {"in the ab plane": 2.3, "along c": 0.62}, "hole_density_of_states_mass_mₑ": 3.0, "effective_density_of_valence_states_at_300_K_per_cm3": 1.3e+20, "valence_top_at": "M", "distance_to_the_next_valence_band_eV": 0.0}, "structure": {"origin_choice": 2, "cell": {"a": 5.688, "c": 8.901}, "sites": [["Fr", "2c", 0.25, 0.25, 0.3705], ["Sr", "2a", 0.75, 0.25, 0], ["Sb", "2c", 0.25, 0.25, 0.8077]], "relaxed_in": "r²SCAN+rVV10", "starting_structure": "a guess, made by putting other elements into another crystal's structure, with its cell estimated from like compounds, by learned potentials and a fit to DFT's volumes"}, "ground_state": {"method": "r²SCAN+rVV10", "program": "dft", "energy_above_hull_meV_per_atom": 0, "magnetic_order": "none"}, "notes_on_the_results": {"notes": ["Two bands meet at the valence top, to within 5 meV."]}, "run_times": {"this_property": ["r²SCAN+rVV10 single point with band energies, 2 runs (6 atoms, 36 k-points): 21 s (bands at 1 k-point) and 31 s (bands at 30 k-points) on 4 vCPUs (Intel Xeon).", "r²SCAN+rVV10 single point with band energies, 5 runs (6 atoms, 36 k-points): from 10 s (bands at 156 k-points) to 33 s (bands at 320 k-points) on 16 vCPUs, summing to 1.7 min.", "BoltzTraP2, band interpolation and Boltzmann transport (6 atoms, 7 bands, 601 irreducible k-points): 12 s on 4 vCPUs (Intel Xeon).", "Together these used 31 vCPU-minutes."]}}